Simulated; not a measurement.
{"formula": "La5Sn11", "space_group": "Immm", "property": "plasma frequency and Fermi velocity", "method": {"name": "r²SCAN", "program": "The DFT code and BoltzTraP2 26.3.1", "known_error": "In our tests on 28 metals, its plasma frequencies missed the measured ones by 13% in the median and were mostly too high, most of all in the magnets Fe and FeSn, at 1.7 and 2.6 times the measured."}, "notes": ["BoltzTraP2 interpolated the bands from 1587 irreducible k-points. The sums over the Fermi surface are at 300 K, without spin–orbit coupling. The plasma frequency is Drude's, unscreened. All electrons are taken to have one mean free path λ, which isn't calculated. Correlations that make electrons heavier are left out."], "values": {"plasma_frequency_eV": 3.57, "rms_fermi_velocity_1e5_m_per_s": 5.7, "resistivity_times_mean_free_path_1e-16_ohm_m2": 25.0, "lowest_plasma_frequency_eV": 1.71, "highest_plasma_frequency_eV": 4.54, "resistivity_times_mean_free_path_along_best_axis_1e-16_ohm_m2": 16.1, "resistivity_times_mean_free_path_along_worst_axis_1e-16_ohm_m2": 75.1}, "structure": {"cell": {"a": 4.469, "b": 4.576, "c": 46.244}, "sites": [["La", "2a", 0, 0, 0], ["La", "4i", 0, 0, 0.3868], ["La", "4j", 0.5, 0, 0.3064], ["Sn", "2c", 0.5, 0.5, 0], ["Sn", "4i", 0, 0, 0.1334], ["Sn", "4i", 0, 0, 0.2488], ["Sn", "4j", 0.5, 0, 0.0577], ["Sn", "4j", 0.5, 0, 0.1745], ["Sn", "4j", 0.5, 0, 0.4433]], "relaxed_in": "r²SCAN", "starting_structure": "a guess, made by putting other elements into another crystal's structure, and relaxing or resizing it with learned potentials"}, "ground_state": {"method": "r²SCAN", "program": "dft", "energy_above_hull_meV_per_atom": 24, "magnetic_order": "none"}, "notes_on_the_results": {"notes": ["The plasma frequency is 4.54 eV along a, 3.83 along b and 1.71 along c, with a root mean square of 3.57. On their own k-mesh, these sums have 0.44 states per eV and atom at the Fermi level.", "The resistivity times λ is 16.1 × 10⁻¹⁶ Ω m² along a, 22.4 along b and 75.1 along c, with a harmonic mean of 25.0."]}, "run_times": {"this_property": ["r²SCAN single point with band energies, 9 runs (16 atoms, 144 k-points): from 22 s (bands at 102 k-points) to 4.2 min (bands at 651 k-points) on 16 vCPUs, summing to 16 min.", "BoltzTraP2, band interpolation and Boltzmann transport, 5 runs (16 atoms, 10 bands): from 4 s (44 irreducible k-points) to 16 s (1,587 irreducible k-points) on 4 vCPUs (Intel Xeon), summing to 35 s.", "Together these used 4.4 vCPU-hours."]}}